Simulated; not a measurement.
{"title": "Diffusion of Os through TiC, as an interstitial", "series": ["Guests in TiC, between the sites", "Os in conducting carbides, between the sites"], "method": "Plane-wave PAW DFT in our DFT code, in a neutral periodic cell of the ideal crystal, of fixed size, at 0 K, with no zero-point energy or spin–orbit coupling. The learned potential PET-OMat-S 1.0 proposed starting structures, and gives none of the values. r²SCAN relaxed them with quicker settings: a 2×2×2 k-mesh, a smearing of 0.2 eV, coarser grids, larger cores for a host's late metals, and plane waves that fade out around 390 eV. r²SCAN's energies are single points at those structures, on a 6×6×6 mesh (interpolated from a coarser one) with that cutoff at 570 eV and a search for lower electronic and magnetic states, and are extrapolated from a smearing of 0.1 eV to none. PBEsol, RPBE and optB86b-vdW gave single points on the coarse mesh, with spin only where r²SCAN has moments and with those structures stretched to each one's own lattice, and take r²SCAN's correction for the mesh.", "search": "The potential found 22 forms and tried 96 paths between them. r²SCAN then made 31 relaxations, screened the saddles that could matter by single points, and made 17 climbing-image elastic bands, from bent starts. No saddle's vibrations were calculated. The search lets the guest push out a host atom that stays near, but adds no other defect to the ideal crystal. This is diffusion through the perfect lattice, while in a real film grain boundaries are often much faster.", "definitions": "The migration barrier is the highest saddle of the lowest path found on which the guest can travel without end, over the defect's lowest form. The highest saddle over the guest's own element is the solution energy plus the barrier. The guest comes from hexagonal close-packed Os. The host's formation energy takes its carbon from diamond. A relaxation volume is by how much the defect would swell a free crystal, and directions are on the conventional cell's three axes.", "known_errors": "Interstitials' barriers in compounds haven't been checked against measurements. In tests, a final mesh 1.6 times as dense moved 9 barriers by 0.01 eV on average (0.4% of their size, and 0.03 eV at most), and 21 vacancies' formation energies by 0.03 eV on average (1.4% of their size, and 0.13 eV at most). Cells of twice the size moved 14 barriers by 0.09 eV on average (3.0% of their size, and 0.39 eV at most), and 12 vacancies' formation energies by 0.07 eV on average (2.3% of their size, and 0.29 eV at most). VASP in our DFT code's place moved 7 barriers by 0.01 eV on average (0.3% of their size, and 0.02 eV at most), and 4 vacancies' formation energies by 0.01 eV on average (0.3% of their size, and 0.02 eV at most). The search can miss a lower path or form. Of 53 routes that a test searched again, twice as hard and with other potentials, 4 ended with a saddle or a resting form over 0.1 eV lower, and 2 with one that much higher, by up to 23% of the barrier. ", "host": {"name": "TiC", "structure": "rock salt", "space_group": "Fm-3m (225)", "r²SCAN lattice constants, Å": [4.328, 4.328, 4.328], "r²SCAN bulk modulus, GPa": 263, "supercell": "128 sites, at least 12.24 Å from their images", "formation energy, eV per atom": {"r²SCAN": -1.04, "PBEsol": -0.93, "RPBE": -0.88, "optB86b-vdW": -0.97}, "r²SCAN mean Bader charges, e": {"Ti": 1.79, "C": -1.79}, "r²SCAN chemical potentials, in eV from the pure elements'": {"Ti-rich (where C vacancies cost nothing)": {"Ti": -1.29, "C": -0.8}, "C-rich": {"Ti": -2.09, "C": 0.0}}}, "values": {"migration barrier, eV": {"r²SCAN": 1.1, "PBEsol": 1.65, "RPBE": 1.24, "optB86b-vdW": 1.35}, "solution energy, eV": {"r²SCAN": 8.89, "PBEsol": 8.6, "RPBE": 8.26, "optB86b-vdW": 8.71}, "highest saddle over the guest's own element, eV": {"r²SCAN": 9.98, "PBEsol": 10.25, "RPBE": 9.5, "optB86b-vdW": 10.05}, "directions": "That barrier is for travel in all three dimensions.", "agreement": "r²SCAN, PBEsol, RPBE and optB86b-vdW put the migration barrier from 1.10 to 1.65 eV, a spread of 50% of r²SCAN's value."}, "rates": {"about": "Each is log₁₀ of a rate in s⁻¹, as ν exp(−E/kT) with that functional's energy. ν is 4.5 THz, the frequency in a sine-shaped well of the limiting hop's r²SCAN height, length and mass. That leaves out the entropy and the number of equivalent hops, which can add two or more decades, and an error of 0.1 eV is 0.75 decades at 400 °C.", "one interstitial's passages over the highest saddle": {"100 °C": {"r²SCAN": -2.2, "PBEsol": -9.6, "RPBE": -4.1, "optB86b-vdW": -5.5}, "400 °C": {"r²SCAN": 4.4, "PBEsol": 0.3, "RPBE": 3.4, "optB86b-vdW": 2.6}, "800 °C": {"r²SCAN": 7.5, "PBEsol": 4.9, "RPBE": 6.8, "optB86b-vdW": 6.3}}}, "the lowest form, in r²SCAN": {"form": "The guest lies off the sites, 0.8 Å from the nearest. Empty or shared site: C (0.8 Å from the guest). An atom of C (2.1 Å from the guest) lies off the sites, 1.53 Å from an atom of C.", "guest's nearest atoms' distances, Å": {"C": [2.07, 2.35, 2.37, 2.39], "Ti": [2.26, 2.26, 2.32]}, "guest's Bader charge, e": -0.44, "guest's Bader volume, Å³": 16.6, "guest's moment, μB": 0.0, "relaxation volume, Å³": 22.3, "atoms around the guest (x y z from it, Å)": "C 1.33 -1.31 0.90; Ti -2.07 -0.59 -0.69; Ti 0.59 2.07 -0.68; Ti 0.32 -0.32 2.28; C -1.61 1.62 -0.54; C -1.68 -0.44 1.62; C 0.44 1.69 1.62; Ti 0.43 -2.68 -0.60; Ti 2.69 -0.43 -0.60; Ti 0.42 -0.41 -2.74; Ti -1.72 1.73 1.63; C 0.55 -2.42 1.63; C 2.43 -0.54 1.63; C -1.76 -2.64 -0.54; C 2.65 1.77 -0.54; C -1.78 -0.45 -2.73; C 0.46 1.78 -2.73"}, "the highest saddle, in r²SCAN": {"on a hop in which": "the guest moves 0.86 Å", "guest's nearest atoms' distances, Å": {"C": [1.82, 1.99, 1.99, 2.25], "Ti": [2.17, 2.35, 2.35]}, "guest's Bader charge, e": 0.27, "guest's Bader volume, Å³": 13.0, "guest's moment, μB": 0.0, "relaxation volume, Å³": 27.7, "atoms around the guest (x y z from it, Å)": "C 0.83 0.84 1.39; C 0.72 -1.51 -1.08; C -1.51 0.73 -1.08; Ti 1.05 1.08 -1.57; C -1.40 -1.39 1.07; Ti 0.86 -1.73 1.33; Ti -1.73 0.88 1.32; Ti -1.59 -1.58 -1.17; Ti 2.93 0.74 1.11; Ti 0.73 2.95 1.11; C 2.98 0.77 -1.11; C 0.75 3.00 -1.11; Ti 2.90 -1.42 -1.06; Ti -1.43 2.92 -1.07; C 2.92 -1.46 1.12; C -1.47 2.93 1.12"}, "path": {"about": "Energies here are r²SCAN's with the quicker settings, over form A, which is the lowest with the final ones. These hops can be repeated without end, and each round advances the guest by 1.53 Å along [1 1 0] on average.", "forms": {"A": {"energy, eV": 0.0, "form": "The guest lies off the sites, 0.8 Å from the nearest. Empty or shared site: C (0.8 Å from the guest). An atom of C (2.1 Å from the guest) lies off the sites, 1.53 Å from an atom of C."}, "B": {"energy, eV": 0.38, "form": "The guest lies off the sites, 1.0 Å from the nearest. Empty or shared site: Ti (1.0 Å from the guest). An atom of Ti (2.1 Å from the guest) lies off the sites, 1.94 Å from an atom of C."}, "C": {"energy, eV": 0.71, "form": "The guest lies off the sites, 1.28 Å from the nearest."}}, "hops": [{"from": "B", "to": "C", "in which": "the guest moves 0.86 Å"}, {"from": "C", "to": "B", "in which": "the guest moves 0.86 Å"}, {"from": "B", "to": "B", "in which": "an atom of Ti moves 1.3 Å and the guest moves 1.16 Å", "top, eV": 0.88}]}, "run_times": ["r²SCAN relaxation of the perfect supercell, in our DFT code (128 atoms): 61 s on 16 vCPUs (AMD EPYC).", "r²SCAN single points at the full cutoff, on the fine mesh with a search for lower electronic states, and on the coarse mesh, in our DFT code (128 atoms): 1,262 s on 32 vCPUs (Intel Xeon).", "single points in PBEsol, RPBE, optB86b-vdW, in our DFT code (128 atoms): 660 s on 8 vCPUs (Intel Xeon).", "relaxations of a reference crystal or molecule in each functional, in our DFT code, 8 runs (2 to 8 atoms): 9 to 30 s each on 8 vCPUs (AMD EPYC).", "a search for forms and paths with the learned potential PET-OMat-S 1.0, which only proposes structures (129 atoms): 1,039 s on 8 vCPUs (Intel Xeon).", "a stretch of the search for the lowest path, which is many r²SCAN relaxations and elastic bands, in our DFT code (129 atoms): 455 s on one H100.", "r²SCAN single points at the full cutoff, on the fine mesh with a search for lower electronic states, and on the coarse mesh, in our DFT code, 4 runs (129 atoms): 35 to 44 s each on one H100.", "single points in PBEsol, RPBE, optB86b-vdW, in our DFT code (129 atoms): 24 s on one H100."]}